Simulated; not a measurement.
{"reaction": "RhH(CO)4 + OH → Rh(CO)4 + H2O", "what": "Abstraction in the gas: OH takes H from Rh.", "about": "One reaction of two uncharged molecules in the gas. The first is a precursor for atomic layer or chemical vapour deposition, a fragment of one or the product of its earlier exchanges, and the other a co-reactant, etchant, by-product or radical that it may meet. Such reactions run where doses overlap, and are only analogues of those on a surface. The reaction was listed by rule, so the same pair may react faster in another way, and its molecules may never have been made. Each is taken as a monomer, though some, such as BH3 and many of Al's, dimerise. Formulas show which atoms are joined, and no multiple bonds.", "method": {"program": "PySCF 2.15.1, in Gaussian basis sets with density fitting. Elements beyond Kr have scalar-relativistic core potentials, and lighter ones no relativity.", "search": "The learned potential OrbMol-v2 searched each molecule's shapes, conformers and spins. It sought the path from random guesses with the bonds half made, and by drawing the free molecules together, and followed each saddle down on both sides. Isomers of one complex are taken to interconvert freely.", "structures": "The lowest few forms of each molecule and the lowest path's saddles were relaxed in ωB97X-D3(BJ), in def2-TZVP with def2-SVP on C and H. So were that path's intermediates, and the reactants' complex and the deepest one where the potential binds them by over 34 kJ/mol, in one whole spin. That functional also gave the harmonic vibrations (by finite differences), the dipoles, the Mayer bond orders and the Hirshfeld charges, whose free atoms are spherical, spin-restricted Hartree–Fock ones.", "energies": "Single points on those structures in def2-TZVPD, with no counterpoise correction. ωB97M-V is the main method, and each molecule has the spin that is lowest in it. Open shells are unrestricted, and so is a singlet saddle, pair's complex or molecule with a partly filled d shell, where ωB97X-D3(BJ) finds that lower. Those states were tested for stability only in that functional, from which the others start. The d⁰ molecules of Cr, Ru and Os were tested too, unless a doubt says otherwise, but are taken as open shells only where all four functionals prefer that by 8 kJ/mol or more, since exact exchange favours it. Other singlet molecules are restricted and untested. r²SCAN has no exact exchange, and usually puts barriers too low. Spin–orbit coupling is left out, but for the levels of free O, OH and halogen atoms, which are from separate first-order PBE0 runs in our DFT code.", "CCSD(T)": "On restricted Hartree–Fock orbitals with a frozen core, in def2-TZVPP, plus MP2's change on going to def2-QZVPP. It isn't extrapolated to a complete basis. Transition metals' outer s and p shells, and the d shells of Ga to Br and In to I, are correlated in these valence bases with no counterpoise correction, which overbinds their saddles and complexes (by up to 26 kJ/mol, or 39%, in a few tests in MP2).", "thermal_terms": "Ideal gases at 1 bar, of rigid rotors with unscaled harmonic vibrations, each in one conformer. The entropy of modes under about 100 cm⁻¹ is damped by Grimme's formula. All the methods share these terms.", "rates": "Transition-state theory from the free reactants over each saddle, with Eckart's tunnelling. That is in series with their meeting, as hard spheres 5 Å across, and with the products' parting, by detailed balance with such a meeting (or for a single product, with its falling apart at kT/h). They're forward rates, in the limit of high pressure, with any complex in a steady state. An error of 10 kJ/mol changes one eightfold at 300 °C. The shared entropies' error can be tenfold too, and isn't in the spread."}, "known_errors": ["Against measurements on small molecules, ωB97M-V missed three of our five marks. Its reaction enthalpies are off by 7 kJ/mol on average (8%) in 27 cases with no transition metal, which passed, and by 20 (24%) in 14 with one, which missed. Its 16 rates of abstraction are off threefold on average, which passed. Its 12 other rates are off twentyfold, and their changes between like cases by 106%, which missed. The worst are its only two of transition metals: Ti(NMe2)4 with NH3 is ten million times too slow, for no known reason, and Fe(CO)4 with H2, which changes spin, 20,000 times too fast. Its 20 activation energies are off by 7 kJ/mol (42%), which missed. In that order CCSD(T), which lacks that Ti case, is off by 6%, 16%, elevenfold, eightfold and 21%. Four more cases have no calculated rate. Nearly all the rates are of silanes and germanes, and none is of Mo, W, Ru, Rh or Ir, nor of an exchange between centres, a silylation, an addition to an oxo or a transfer of O.", "In 47 random cases with a rate, most of them small, a separate search from other random starts gave one over ten times higher in 1 (2%), by 300,000 times, and over ten times lower in 2.", "DFT refines only the potential's lowest saddle for a stage, unless that fails. "], "molecules": {"RhH(CO)4": {"spin": "singlet", "reacting_bonds": ["Rh–H 1.58 Å, order 0.78"], "charges_e": ["Rh +0.16"], "dipole_D": 0.74, "symmetry_number": 3}, "OH": {"spin": "doublet", "dipole_D": 1.75, "symmetry_number": 1}, "Rh(CO)4": {"spin": "doublet", "charges_e": ["Rh +0.12"], "dipole_D": 0.0, "symmetry_number": 4}, "H2O": {"spin": "singlet", "reacting_bonds": ["O–H 0.96 Å, order 1.00"], "dipole_D": 2.05, "symmetry_number": 2}}, "reaction_enthalpy_at_298_K_kJ_mol": {"ωB97M-V": -201.6, "PW6B95-D3(BJ)": -213.6, "PBE0-D3(BJ)": -207.3, "r²SCAN-D4": -199.8, "CCSD(T)": -201.9, "range": "13.8 kJ/mol, 7% of their mean size", "signs": "agree"}, "of_which_zero_point_kJ_mol": 9.4, "reaction_entropy_at_298_K_J_mol_K": 11.0, "ωB97M-V_reaction_free_energy_at_1_bar_kJ_mol": {"100 °C": -205.5, "200 °C": -206.4, "300 °C": -207.0, "400 °C": -207.6}, "paths": [{"whole_spin": "doublet", "tries": 88, "path": "The lowest found. A lower one may exist.", "stages": [{"no_barrier": "On the potential the free reactants can fall together into the products' complex with no barrier. ωB97X-D3(BJ) single points at 16 places on that approach, from -2 to -211 kJ/mol over those molecules in their lowest spins, show none over 4 kJ/mol, though one between two of them wouldn't show, and that functional and basis tend to bind more than ωB97M-V does."}], "lowest_complexes_found": [{"what": "the reactants' complex", "enthalpy_over_the_free_reactants_at_298_K_kJ_mol": {"ωB97M-V": -47.4, "PW6B95-D3(BJ)": -49.2, "PBE0-D3(BJ)": -40.4, "r²SCAN-D4": -50.9, "range": "10.5 kJ/mol, 22% of their mean size", "signs": "agree"}, "entropy_at_298_K_J_mol_K": -107.2, "parting": ["Rh–H 1.57 Å, order 0.82"], "forming": ["O–H 3.01 Å, order 0.00"], "other_bonds_between_the_two": ["Rh–O 2.40 Å, order 0.47"], "charge_on_the_first_reactants_atoms_e": 0.31, "spin_on_them": 0.56}]}], "rates": {"no_saddle": "The methods enter only by the reaction's free energy, so their agreement says nothing of the rate's error.", "°C": [100, 200, 300, 400], "log10_rate_constant_cm3_per_molecule_and_s": {"hard spheres": [-9.3, -9.2, -9.2, -9.1]}, "ωB97M-V_log10_chance_per_collision": [0.0, 0.0, 0.0, 0.0], "ωB97M-V_limited_at_300_°C_by": "the reactants' meeting, so this is only a ceiling, and the need to line up can make the real rate far lower"}, "run_times": ["search over shapes, conformers and spins, with the learned potential OrbMol-v2, 4 runs (2 to 10 atoms): 9 to 42 s each on 4 vCPUs (Intel Xeon).", "ωB97X-D3(BJ) relaxations and vibrations, and single points in four functionals, in PySCF, 2 runs (9 to 10 atoms): 623 to 770 s each on 8 vCPUs (AMD EPYC).", "ωB97X-D3(BJ) relaxations and vibrations, and single points in four functionals, in PySCF, 2 runs (2 to 3 atoms): 7 to 18 s each on 4 vCPUs (AMD EPYC).", "search for a reaction's path, with the learned potential OrbMol-v2 (12 atoms): 219 s on 16 vCPUs (AMD EPYC).", "ωB97X-D3(BJ) single points along a path, in PySCF (12 atoms): 1,144 s on 8 vCPUs (AMD EPYC).", "ωB97X-D3(BJ) relaxation of a complex, its vibrations, and single points in four functionals, in PySCF (12 atoms): 1,728 s on 8 vCPUs (AMD EPYC).", "CCSD(T) in a triple-zeta basis, and MP2 in that and a quadruple-zeta one, in PySCF (10 atoms): 1,965 s on 16 vCPUs (AMD EPYC).", "CCSD(T) in a triple-zeta basis, and MP2 in that and a quadruple-zeta one, in PySCF, 2 runs (2 to 3 atoms): 5 s each on 4 vCPUs (AMD EPYC).", "CCSD(T) in a triple-zeta basis, and MP2 in that and a quadruple-zeta one, in PySCF (9 atoms): 8,027 s on 32 vCPUs (AMD EPYC)."]}